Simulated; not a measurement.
{"series": "Local modes of C_O–Mo_In in bixbyite In₂O₃, by charge", "what_changes": "the charge", "about": "These values are gathered from the members' own records, and the series may have further members that aren't given here. A pair of members is compared in the methods that have both. The methods disagree on it if two put it in opposite orders, each by more than any stated margin, and it's otherwise too close to tell if one is within that margin. Signs are counted likewise. A percentage is null where the mean size is within the margin. Agreement between methods doesn't show that they're right.", "quantities": [{"quantity": "the harmonic wavenumber of the highest local vibrational mode of the defect's light atoms and their neighbours, in cm⁻¹", "methods_and_checks": ["Plane-wave PAW DFT in VASP, by finite displacements, in cells of 64 to 224 sites. Each method relaxes the defect itself, on one fixed lattice. A mode counts as local only outside the host's phonon bands, so a defect with none may still vibrate faster than one whose mode lies in a gap between them. Another method's value is for the mode that is highest in r²SCAN, though it may not be that method's own highest. It's r²SCAN's value times their ratio, which may be from a smaller cell or fewer k-points. A small v is a vacancy. For modes of heavier atoms, r²SCAN passed a check against 45 measured lines in semiconductors, with none in an oxide. It found no mode for one. Its harmonic values of the rest were 2.0% off on average and 9% at worst, and its changes between defects in one host were 8% off, with the right sign in 269 of the 270 that were over 3%. HSE06 was about 2% off, and PBEsol and RPBE 3 to 4% too low."], "members": [{"member": "+1", "note": "In r²SCAN it lies 58% above the host's phonon bands. The light atom with the largest share is C (89%), which is nearest to Mo at 1.78 Å and In at 2.30 Å.", "r²SCAN": 995.0, "HSE06": 1030.0, "PBEsol": 957.0, "RPBE": 978.0}, {"member": "+3", "note": "In r²SCAN it lies 104% above the host's phonon bands. The light atom with the largest share is C (74%), which is nearest to O at 1.33 Å and Mo at 1.82 Å.", "r²SCAN": 1280.0, "HSE06": 1396.0, "PBEsol": 1274.0, "RPBE": 1242.0}], "agreement": {"margin": 10.0, "all methods": {"on_each_member's_sign": {"agree": 2, "disagree": 0}, "on_each_pair's_order": {"agree": 1, "disagree": 0}}, "HSE06 against r²SCAN": {"on_each_member's_sign": {"agree": 2, "disagree": 0}, "on_each_pair's_order": {"agree": 1, "disagree": 0}, "mean_difference": 75.5, "mean_absolute_difference_as_percent_of_the_mean_size": 6.6, "mean_absolute_difference_in_changes_between_members_as_percent_of_their_mean_size": 28.4}, "PBEsol against r²SCAN": {"on_each_member's_sign": {"agree": 2, "disagree": 0}, "on_each_pair's_order": {"agree": 1, "disagree": 0}, "mean_difference": -22.0, "mean_absolute_difference_as_percent_of_the_mean_size": 1.9, "mean_absolute_difference_in_changes_between_members_as_percent_of_their_mean_size": 11.2}, "RPBE against r²SCAN": {"on_each_member's_sign": {"agree": 2, "disagree": 0}, "on_each_pair's_order": {"agree": 1, "disagree": 0}, "mean_difference": -27.5, "mean_absolute_difference_as_percent_of_the_mean_size": 2.4, "mean_absolute_difference_in_changes_between_members_as_percent_of_their_mean_size": 7.4}}}]}